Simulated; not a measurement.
{"subject": "Diffusion of the Si interstitial along the (113) twin boundary of TiSi2 (C54)", "series": ["Interstitials diffusing along the (113) twin boundary of TiSi2 (C54), in which the moving element changes", "Diffusion of the Si interstitial along grain boundaries of TiSi2 (C54), in which the boundary changes"], "method": "Plane-wave PAW r²SCAN, at a cutoff of 360 eV, with no spin–orbit coupling, zero-point energy, tunnelling or entropy. The periodic cell has 432 sites and one defect, 15.1 Å from its images. Its size is fixed, as are the atoms at its second boundary, 14.3 Å away. The perfect crystal's cell has 96 sites, and meshes that are about as dense. A learned potential proposed the defect's forms and the hops between them, some of several atoms at once, within about 4.5 Å of the boundary. An optimiser of ours then relaxed on r²SCAN's forces the forms that might be lowest, and the forms and saddles of the lowest routes, aiming at 0.03 eV/Å, on 2 k-points and with a Gaussian smearing of 0.25 eV. Those runs had no spin. Hops in which atoms pass from site to site in a ring round the cell, or that take an antisite about half its width from the rest of the defect, were left out. Each relaxed hop was traced from end to end, in steps that move no atom by more than about 1 Å, so a short one may have no points but its ends and its top. No frequencies were calculated. Each energy is a single point on 9 k-points, with a search for lower electronic states, extrapolated from a smearing of 0.15 eV. There the program solves a few k-points and interpolates to the rest, and the search's trials take a coarser mesh. The other methods are such single points on r²SCAN's deciding structures, on 9 k-points, scaled to their own volume of TiSi2: PBEsol (330 eV, lengths × 0.996) and RPBE (330 eV, lengths × 1.0114). Lengths, charges and moments are r²SCAN's. A route is a chain of hops that carries the defect on without end, at least partly along the named direction, and its migration barrier is its highest point over that defect's lowest form. Forms with Si on the other element's site, beside an extra atom of that, were sought too, and a barrier counts from one if it's lowest. Hops to them weren't sought systematically, though any that turned up count, and that atom wasn't followed away. The clean boundary has the crystal's composition, and a strongly bound defect may mean that a real one doesn't. Each migration barrier counts from the lowest state in its own cell, so where the boundary binds the mover it can have a higher one than the crystal and still carry more.", "known_errors": "In random cases without a gap, a second search, twice as hard and on another potential, changed the easiest direction's value by 0.03 eV on average (2% of the mean value), and by over 0.1 eV in 4 of 32, and the other direction's by 0.02 eV on average (1% of the mean value), and by over 0.1 eV in 3 of 32. In tests, mostly of metals' grain boundaries, a new search in a cell of about twice the area changed the easiest direction's value by 0.15 eV on average (8% of the mean value), and by over 0.1 eV in 7 of 12, and the other direction's by 0.13 eV on average (6% of the mean value), and by over 0.1 eV in 3 of 11. One ordered boundary or interface at 0 K isn't a real one, which is more disordered and has many routes.", "lab_check": "Too few measurements could be compared to pass or fail our migration barriers in conducting compounds. The mean error of r²SCAN was 1.56 eV for 3 loosely measured activation energies of guests in films of TiN (205% of their size, with all of ours too high). Such measurements disagree widely, and a film may have open gaps between its grains.", "clean_boundary": {"method": "r²SCAN", "crystal": "C54", "disorientation_deg": 68.98, "energy_J_m2": 1.369, "excess_volume_A": 0.21, "roomiest_hole_radius_A": 2.13, "roomiest_hole_radius_in_the_bulk_A": 1.74, "repeat_in_coincidence_cells": 1, "found_by": "A search of 7,218 trials on interatomic potentials, ranked by the learned PET-MAD, varied the grains' slide, the boundary's number of atoms and its repeat, at the crystal's composition. r²SCAN relaxed the lowest candidates, and this is the lowest of those that ended soundly, or the simplest that ties with it. Another form lies within 3% of its energy."}, "doubts": ["Some of these results are doubtful; see the notes after them."], "in_the_perfect_crystal": [{"defect": "the Si interstitial", "searched": {"PET-MAD": {"starts": 142, "forms": 4, "paths": 186}, "r²SCAN": {"forms": 3, "paths": 1, "further_tops_looked_at": 4}}, "forms": [{"form": "A", "atoms_between_sites": ["Si", "Si"], "Si_atom_farthest_off_a_site": {"neighbours_A": {"Si": [2.24, 2.25, 2.26, 2.4], "Ti": [2.47, 2.6, 2.63, 2.73]}, "next_atom_beyond_those_A": 3.02, "Voronoi_volume_A3": 12.3, "from_the_nearest_Si_site_A": 1.22, "Bader_charge_e": -0.82}, "host_atoms_well_off_their_sites": 2, "over_the_lowest_form_eV": {"r²SCAN": 0.0}}, {"form": "B", "atoms_between_sites": ["Si", "Si", "Si"], "Si_atom_farthest_off_a_site": {"neighbours_A": {"Si": [2.25, 2.25, 2.27, 2.28], "Ti": [2.56, 2.56, 2.75, 2.77, 2.78]}, "next_atom_beyond_those_A": 3.68, "Voronoi_volume_A3": 12.1, "from_the_nearest_Si_site_A": 1.55, "Bader_charge_e": -0.78}, "host_atoms_well_off_their_sites": 3, "over_the_lowest_form_eV": {"r²SCAN": 0.06}}, {"form": "C", "atoms_between_sites": ["Si"], "Si_atom_farthest_off_a_site": {"neighbours_A": {"Si": [2.19, 2.19, 2.24, 2.26], "Ti": [2.56, 2.58, 2.64, 2.64]}, "next_atom_beyond_those_A": 3.05, "Voronoi_volume_A3": 11.4, "from_the_nearest_Si_site_A": 1.68}, "host_atoms_well_off_their_sites": 1, "over_the_lowest_form_eV": {"r²SCAN": 0.15}}], "main_hops": [{"hop": 1, "between_forms": ["A", "A"], "atoms_that_move_A": [["Si", 1.11], ["Si", 1.11]], "Si_at_the_top": {"neighbours_A": {"Si": [2.25, 2.27, 2.32, 2.55], "Ti": [2.45, 2.55, 2.63, 2.67]}, "next_atom_beyond_those_A": 3.11, "Voronoi_volume_A3": 12.7, "Bader_charge_e": -0.74}, "top_over_its_two_ends_eV": {"r²SCAN": [0.06, 0.06]}, "top_over_the_lowest_form_eV": {"r²SCAN": 0.06}}], "lowest_route_in_any_direction": {"hops_in_a_repeat": 2, "repeat_A": 4.78, "highest_hop": 1, "migration_barrier_eV": {"r²SCAN": 0.06, "PBEsol": 0.1, "RPBE": 0.08}}}], "at_the_boundary": [{"defect": "the Si interstitial", "searched": {"PET-MAD": {"starts": 384, "forms": 62, "paths": 737}, "r²SCAN": {"forms": 12, "paths": 9, "further_tops_looked_at": 56}}, "forms": [{"form": "A", "atoms_between_sites": ["Si", "Si", "Si", "Si"], "Si_atom_farthest_off_a_site": {"height_A": 0.5, "neighbours_A": {"Si": [2.33, 2.36, 2.39, 2.53, 2.56], "Ti": [2.68, 2.79, 2.83, 2.88]}, "next_atom_beyond_those_A": 3.71, "Voronoi_volume_A3": 14.1, "from_the_nearest_Si_site_A": 1.67, "Bader_charge_e": -0.42}, "host_atoms_well_off_their_sites": 3, "over_the_lowest_form_eV": {"r²SCAN": 0.0}}, {"form": "B", "atoms_between_sites": ["Si"], "Si_atom_farthest_off_a_site": {"height_A": 0.91, "neighbours_A": {"Si": [2.26, 2.34, 2.37, 2.56], "Ti": [2.44, 2.5, 2.53, 2.59]}, "next_atom_beyond_those_A": 3.07, "Voronoi_volume_A3": 12.3, "from_the_nearest_Si_site_A": 1.67, "Bader_charge_e": -0.79}, "host_atoms_well_off_their_sites": 1, "over_the_lowest_form_eV": {"r²SCAN": 0.1}}, {"form": "C", "atoms_between_sites": ["Si", "Si", "Si", "Si", "Si", "Si", "Si", "Si"], "Si_atom_farthest_off_a_site": {"height_A": 0.5, "neighbours_A": {"Si": [2.33, 2.36, 2.39, 2.52, 2.6], "Ti": [2.66, 2.8, 2.86, 2.89]}, "next_atom_beyond_those_A": 3.72, "Voronoi_volume_A3": 14.2, "from_the_nearest_Si_site_A": 1.7, "Bader_charge_e": -0.41}, "host_atoms_well_off_their_sites": 7, "over_the_lowest_form_eV": {"r²SCAN": 0.33}}, {"form": "D", "atoms_between_sites": ["Si", "Si", "Si", "Si", "Si"], "Si_atom_farthest_off_a_site": {"height_A": 0.5, "neighbours_A": {"Si": [2.33, 2.36, 2.41, 2.55, 2.55], "Ti": [2.68, 2.78, 2.84, 2.86]}, "next_atom_beyond_those_A": 3.7, "Voronoi_volume_A3": 14.1, "from_the_nearest_Si_site_A": 1.67, "Bader_charge_e": -0.42}, "host_atoms_well_off_their_sites": 5, "over_the_lowest_form_eV": {"r²SCAN": 0.39}}, {"form": "E", "atoms_between_sites": ["Si", "Si", "Si"], "Si_atom_farthest_off_a_site": {"height_A": 0.72, "neighbours_A": {"Si": [2.33, 2.4, 2.43, 2.48, 2.53], "Ti": [2.64, 2.65, 2.87]}, "next_atom_beyond_those_A": 3.17, "Voronoi_volume_A3": 13.9, "from_the_nearest_Si_site_A": 1.7, "Bader_charge_e": -0.4}, "host_atoms_well_off_their_sites": 3, "over_the_lowest_form_eV": {"r²SCAN": 0.4}}, {"form": "F", "atoms_between_sites": ["Si", "Si", "Si", "Si", "Si", "Si", "Si", "Si"], "Si_atom_farthest_off_a_site": {"height_A": 0.5, "neighbours_A": {"Si": [2.33, 2.36, 2.38, 2.53, 2.59], "Ti": [2.66, 2.81, 2.83, 2.89]}, "next_atom_beyond_those_A": 3.71, "Voronoi_volume_A3": 14.2, "from_the_nearest_Si_site_A": 1.69, "Bader_charge_e": -0.4}, "host_atoms_well_off_their_sites": 7, "over_the_lowest_form_eV": {"r²SCAN": 0.42}}, {"form": "G", "atoms_between_sites": ["Si", "Si", "Si", "Si", "Si"], "Si_atom_farthest_off_a_site": {"height_A": 0.9, "neighbours_A": {"Si": [2.25, 2.34, 2.38, 2.55], "Ti": [2.43, 2.49, 2.54, 2.6]}, "next_atom_beyond_those_A": 3.08, "Voronoi_volume_A3": 12.3, "from_the_nearest_Si_site_A": 1.66, "Bader_charge_e": -0.83}, "host_atoms_well_off_their_sites": 5, "over_the_lowest_form_eV": {"r²SCAN": 0.44}}, {"form": "H", "atoms_between_sites": ["Si", "Si", "Si", "Si"], "Si_atom_farthest_off_a_site": {"height_A": 1.05, "neighbours_A": {"Si": [2.27, 2.31, 2.39, 2.59], "Ti": [2.49, 2.54, 2.56, 2.69, 2.78]}, "next_atom_beyond_those_A": 3.33, "Voronoi_volume_A3": 12.6, "from_the_nearest_Si_site_A": 1.75, "Bader_charge_e": -0.9}, "host_atoms_well_off_their_sites": 4, "over_the_lowest_form_eV": {"r²SCAN": 0.45}}, {"form": "I", "atoms_between_sites": ["Si", "Si", "Si", "Si"], "Si_atom_farthest_off_a_site": {"height_A": 1.07, "neighbours_A": {"Si": [2.26, 2.3, 2.4, 2.65], "Ti": [2.48, 2.53, 2.58, 2.75, 2.8]}, "next_atom_beyond_those_A": 3.52, "Voronoi_volume_A3": 13.0, "from_the_nearest_Si_site_A": 1.64, "Bader_charge_e": -0.82}, "host_atoms_well_off_their_sites": 4, "over_the_lowest_form_eV": {"r²SCAN": 0.59}}], "main_hops": [{"hop": 1, "between_forms": ["B", "A"], "atoms_that_move_A": [["Si", 1.63]], "Si_at_the_top": {"height_A": 1.14, "neighbours_A": {"Si": [2.31, 2.36, 2.41, 2.46, 2.84], "Ti": [2.48, 2.61]}, "next_atom_beyond_those_A": 3.18, "Voronoi_volume_A3": 13.8, "Bader_charge_e": -0.43}, "top_over_its_two_ends_eV": {"r²SCAN": [0.45, 0.55]}, "top_over_the_lowest_form_eV": {"r²SCAN": 0.55}}, {"hop": 2, "between_forms": ["G", "B"], "atoms_that_move_A": [["Si", 1.46], ["Si", 0.98], ["Si", 0.91], ["Si", 0.82]], "Si_at_the_top": {"height_A": 0.47, "neighbours_A": {"Si": [2.4, 2.46, 2.49, 2.54], "Ti": [2.49, 2.57, 2.61]}, "next_atom_beyond_those_A": 3.27, "Voronoi_volume_A3": 15.3, "Bader_charge_e": -0.54}, "top_over_its_two_ends_eV": {"r²SCAN": [0.17, 0.51]}, "top_over_the_lowest_form_eV": {"r²SCAN": 0.62}}, {"hop": 3, "between_forms": ["I", "B"], "atoms_that_move_A": [["Si", 1.65], ["Si", 1.43], ["Si", 1.12]], "Si_at_the_top": {"height_A": 1.34, "neighbours_A": {"Si": [2.25, 2.3, 2.47], "Ti": [2.51, 2.58, 2.59]}, "next_atom_beyond_those_A": 3.03, "Voronoi_volume_A3": 14.4, "Bader_charge_e": -0.79}, "top_over_its_two_ends_eV": {"r²SCAN": [0.07, 0.56]}, "top_over_the_lowest_form_eV": {"r²SCAN": 0.66}}, {"hop": 4, "between_forms": ["I", "B"], "atoms_that_move_A": [["Si", 1.54], ["Si", 1.51], ["Si", 1.22]], "Si_at_the_top": {"height_A": 1.32, "neighbours_A": {"Si": [2.3, 2.34, 2.43, 2.48], "Ti": [2.42, 2.59, 2.6]}, "next_atom_beyond_those_A": 2.91, "Voronoi_volume_A3": 13.3, "Bader_charge_e": -0.64}, "top_over_its_two_ends_eV": {"r²SCAN": [0.32, 0.8]}, "top_over_the_lowest_form_eV": {"r²SCAN": 0.91}}, {"hop": 5, "between_forms": ["G", "A"], "atoms_that_move_A": [["Si", 2.07], ["Si", 1.81]], "Si_at_the_top": {"height_A": 1.32, "neighbours_A": {"Si": [2.22, 2.42], "Ti": [2.45, 2.45, 2.6, 2.77]}, "next_atom_beyond_those_A": 3.05, "Voronoi_volume_A3": 15.1}, "top_over_its_two_ends_eV": {"r²SCAN": [0.53, 0.97]}, "top_over_the_lowest_form_eV": {"r²SCAN": 0.97}}], "lowest_route_along_[1-10]": {"hops_in_a_repeat": 2, "repeat_A": {"[1-10]": 4.76, "normal to [1-10]": 0.0}, "highest_hop": 4, "migration_barrier_eV": {"r²SCAN": 0.91, "PBEsol": 0.57, "RPBE": 0.69}}, "lowest_route_along_the_normal_to_[1-10]": {"hops_in_a_repeat": 3, "repeat_A": {"[1-10]": 1.16, "normal to [1-10]": 7.52}, "highest_hop": 5, "migration_barrier_eV": {"r²SCAN": 0.97, "PBEsol": 0.91, "RPBE": 0.86}}}], "result": {"in the perfect crystal": {"migration_barrier_eV": {"r²SCAN": 0.06, "PBEsol": 0.1, "RPBE": 0.08}}, "along [1-10]": {"migration_barrier_eV": {"r²SCAN": 0.91, "PBEsol": 0.57, "RPBE": 0.69}}, "along the normal to [1-10]": {"migration_barrier_eV": {"r²SCAN": 0.97, "PBEsol": 0.91, "RPBE": 0.86}}, "segregation_energy_eV_negative_if_bound": {"r²SCAN": -1.99, "PBEsol": -1.84, "RPBE": -1.8}, "easiest_top_over_the_lowest_state_in_the_perfect_crystal_eV": {"r²SCAN": -1.08, "PBEsol": -1.28, "RPBE": -1.11}, "easiest_direction_less_the_perfect_crystal_eV": {"r²SCAN": 0.84, "PBEsol": 0.47, "RPBE": 0.6}, "agreement": "The methods agree on the sign. In r²SCAN, PBEsol and RPBE the migration barrier is higher along the boundary. They span 0.37 eV, or 44% of the largest.", "with_the_segregation_energy_counted": {"about": "That difference plus the segregation energy is the change in the activation energy of the flux that this defect carries, while it's dilute and in equilibrium with the perfect crystal. A strongly bound one soon fills its sites, and then gains less. Another defect may carry more.", "easiest_direction_less_the_perfect_crystal_eV": {"r²SCAN": -1.14, "PBEsol": -1.37, "RPBE": -1.2}, "agreement": "The methods agree on the sign. In r²SCAN, PBEsol and RPBE that flux has a lower activation energy along the boundary. They span 0.23 eV, or 17% of the largest."}, "log10_rates": {"about": "The common logarithm of (kT/h) exp(−E/kT), per second, with that migration barrier as E. The prefactor is assumed, and entropies and correlation are left out, so it may be off by a few powers of ten. It's for a defect that is already there.", "at_100_C": {"easiest direction": {"r²SCAN": 0.6, "PBEsol": 5.2, "RPBE": 3.6, "spread": 4.6}, "perfect crystal": {"r²SCAN": 12.1, "PBEsol": 11.5, "RPBE": 11.8, "spread": 0.6}}, "at_400_C": {"easiest direction": {"r²SCAN": 6.3, "PBEsol": 8.9, "RPBE": 8.0, "spread": 2.6}, "perfect crystal": {"r²SCAN": 12.7, "PBEsol": 12.4, "RPBE": 12.5, "spread": 0.3}}}}, "structures": {"of": "the Si interstitial, at the boundary, relaxed in r²SCAN", "cell_A": [[-2.3147, 15.0435, 0.0], [-13.1153, -7.5218, 0.0], [0.0, 0.0, 28.5201]], "boundary_at_z_A": 14.26, "symbols": "Ti Ti Ti Ti Ti Ti Ti Ti Ti Ti Ti Ti Ti Ti Ti Ti Ti Ti Ti Ti Ti Ti Ti Ti Si Si Si Si Si Si Si Si Si Si Si Si Si Si Si Si Si Si Si Si Si Si Si Si Si Si Si Si Si Si Si Si Si Si Si Si Ti Ti Ti Ti Ti Ti Ti Ti Ti Ti Ti Ti Ti Ti Ti Ti Ti Ti Ti Ti Ti Ti Ti Ti Ti Ti Ti Ti Ti Ti Ti Ti Ti Ti Ti Ti Ti Ti Ti Ti Ti Ti Ti Ti Ti Ti Ti Ti Ti Ti Ti Ti Ti Ti Ti Ti Ti Ti Ti Ti Ti Ti Ti Ti Ti Ti Ti Ti Ti Ti Ti Ti Ti Ti Ti Ti Ti Ti Ti Ti Ti Ti Ti Ti Ti Ti Ti Ti Ti Ti Ti Ti Ti Ti Ti Ti Ti Ti Ti Ti Ti Ti Ti Ti Ti Ti Ti Ti Ti Ti Ti Ti Ti Ti Ti Ti Ti Ti Ti Ti Si Si Si Si Si Si Si Si Si Si Si Si Si Si Si Si Si Si Si Si Si Si Si Si Si Si Si Si Si Si Si Si Si Si Si Si Si Si Si Si Si Si Si Si Si Si Si Si Si Si Si Si Si Si Si Si Si Si Si Si Si Si Si Si Si Si Si Si Si Si Si Si Si Si Si Si Si Si Si Si Si Si Si Si Si Si Si Si Si Si Si Si Si Si Si Si Si Si Si Si Si Si Si Si Si Si Si Si Si Si Si Si Si Si Si Si Si Si Si Si Si Si Si Si Si Si Si Si Si Si Si Si Si Si Si Si Si Si Si Si Si Si Si Si Si Si Si Si Si Si Si Si Si Si Si Si Si Si Si Si Si Si Si Si Si Si Si Si Si Si Si Si Si Si Si Si Si Si Si Si Si Si Si Si Si Si Si Si Si Si Si Si Si Si Si Si Si Si Si Si Si Si Si Si Si Si Si Si Si Si Si Si Si Si Si Si Si Si Si Si Si Si Si Si Si Si Si Si Si Si Si Si Si Si Si Si Si Si Si Si Si Si Si Si Si Si Si Si Si Si Si Si Si", "lowest_form_A": [[-9.54, 3.61, 1.32], [-8.43, 0.76, 1.96], [-5.92, 1.86, 27.32], [-7.12, 4.92, 28.02], [-10.69, 11.13, 1.32], [-9.58, 8.28, 1.96], [-7.08, 9.39, 27.32], [-8.28, 12.44, 28.02], [-4.78, 3.61, 1.32], [-3.67, 0.76, 1.96], [-1.16, 1.86, 27.32], [-2.36, 4.92, 28.02], [-5.94, 11.13, 1.32], [-4.83, 8.28, 1.96], [-2.32, 9.39, 27.32], [-3.52, 12.44, 28.02], [-0.02, 3.61, 1.32], [1.09, 0.76, 1.96], [3.6, 1.86, 27.32], [2.4, 4.92, 28.02], [-1.18, 11.13, 1.32], [-0.07, 8.28, 1.96], [2.44, 9.39, 27.32], [1.24, 12.44, 28.02], [-9.43, 6.03, 0.62], [-7.18, 2.71, 0.8], [-7.1, 7.12, 0.99], [-8.42, 3.11, 26.73], [-9.63, 5.99, 26.88], [-8.33, 0.91, 28.02], [-10.58, 13.55, 0.62], [-8.34, 10.24, 0.8], [-8.26, 14.64, 0.99], [-9.58, 10.63, 26.73], [-10.79, 13.51, 26.88], [-9.48, 8.43, 28.02], [-4.67, 6.03, 0.62], [-2.43, 2.71, 0.8], [-2.35, 7.12, 0.99], [-3.66, 3.11, 26.73], [-4.87, 5.99, 26.88], [-3.57, 0.91, 28.02], [-5.83, 13.55, 0.62], [-3.58, 10.24, 0.8], [-3.5, 14.64, 0.99], [-4.82, 10.63, 26.73], [-6.03, 13.51, 26.88], [-4.73, 8.43, 28.02], [0.09, 6.03, 0.62], [2.33, 2.71, 0.8], [2.41, 7.12, 0.99], [1.09, 3.11, 26.73], [-0.12, 5.99, 26.88], [1.19, 0.91, 28.02], [-1.07, 13.55, 0.62], [1.17, 10.24, 0.8], [1.25, 14.64, 0.99], [-0.06, 10.63, 26.73], [-1.27, 13.51, 26.88], [0.03, 8.43, 28.02], [-7.13, 7.05, 3.67], [-5.98, 4.15, 4.3], [-8.33, 2.94, 6.04], [-7.16, 0.04, 6.62], [-5.92, 6.36, 8.38], [-9.5, 3.44, 8.96], [-7.1, 2.26, 10.68], [-7.1, 6.81, 11.31], [-9.53, 5.58, 13.03], [-8.19, 2.64, 13.78], [-5.91, 3.91, 15.63], [-7.02, 6.78, 16.23], [-8.3, 0.47, 18.0], [-9.46, 3.39, 18.6], [-7.1, 4.58, 20.33], [-8.28, 7.48, 20.91], [-9.5, 1.16, 22.66], [-5.92, 4.07, 23.27], [-8.27, 5.25, 24.98], [-8.32, 0.7, 25.59], [-8.28, 14.57, 3.67], [-7.14, 11.67, 4.3], [-9.49, 10.46, 6.04], [-8.31, 7.56, 6.62], [-7.08, 13.87, 8.38], [-10.65, 10.94, 8.96], [-8.29, 9.76, 10.69], [-8.24, 14.31, 11.3], [-10.61, 13.15, 12.94], [-9.47, 10.12, 13.75], [-7.07, 11.44, 15.58], [-8.17, 14.29, 16.23], [-9.47, 8.0, 17.93], [-10.62, 10.89, 18.57], [-8.26, 12.1, 20.32], [-9.44, 15.0, 20.9], [-10.66, 8.68, 22.66], [-7.08, 11.59, 23.26], [-9.43, 12.78, 24.98], [-9.48, 8.22, 25.59], [-2.37, 7.05, 3.67], [-1.22, 4.15, 4.3], [-3.57, 2.94, 6.04], [-2.4, 0.04, 6.62], [-1.16, 6.35, 8.4], [-4.74, 3.44, 8.99], [-2.38, 2.25, 10.7], [-2.34, 6.8, 11.33], [-4.76, 5.64, 13.04], [-3.56, 2.59, 13.77], [-1.22, 3.88, 15.62], [-2.32, 6.78, 16.24], [-3.55, 0.47, 17.95], [-4.71, 3.37, 18.59], [-2.35, 4.58, 20.33], [-3.52, 7.48, 20.9], [-4.74, 1.16, 22.66], [-1.17, 4.07, 23.26], [-3.52, 5.25, 24.98], [-3.56, 0.7, 25.59], [-3.53, 14.57, 3.67], [-2.38, 11.67, 4.3], [-4.72, 10.46, 6.04], [-3.55, 7.56, 6.63], [-2.33, 13.87, 8.37], [-5.9, 10.95, 8.98], [-3.55, 9.77, 10.7], [-3.5, 14.32, 11.31], [-5.88, 13.15, 13.03], [-4.72, 10.12, 13.75], [-2.31, 11.44, 15.59], [-3.42, 14.29, 16.22], [-4.72, 8.0, 17.95], [-5.86, 10.89, 18.57], [-3.5, 12.1, 20.32], [-4.68, 14.99, 20.9], [-5.9, 8.68, 22.66], [-2.32, 11.59, 23.26], [-4.68, 12.78, 24.98], [-4.72, 8.22, 25.59], [2.39, 7.05, 3.66], [3.54, 4.15, 4.3], [1.18, 2.94, 6.04], [2.36, 0.03, 6.62], [3.59, 6.36, 8.36], [0.01, 3.44, 8.98], [2.39, 2.21, 10.66], [2.42, 6.78, 11.39], [0.05, 5.57, 13.06], [1.22, 2.63, 13.75], [3.58, 3.95, 15.59], [2.48, 6.75, 16.21], [1.2, 0.47, 17.94], [0.04, 3.36, 18.58], [2.4, 4.58, 20.32], [1.24, 7.48, 20.9], [0.02, 1.16, 22.66], [3.59, 4.07, 23.26], [1.24, 5.25, 24.98], [1.19, 0.7, 25.59], [1.23, 14.57, 3.67], [2.38, 11.67, 4.3], [0.04, 10.45, 6.06], [1.2, 7.57, 6.65], [2.43, 13.86, 8.38], [-1.15, 10.95, 8.99], [1.26, 9.75, 10.82], [1.25, 14.35, 11.3], [-1.15, 13.17, 13.03], [-0.06, 10.22, 13.77], [2.46, 11.38, 15.6], [1.35, 14.31, 16.23], [0.04, 8.01, 17.9], [-1.11, 10.89, 18.59], [1.26, 12.1, 20.32], [0.08, 15.0, 20.9], [-1.14, 8.68, 22.65], [2.43, 11.6, 23.27], [0.08, 12.78, 24.98], [0.04, 8.22, 25.59], [-7.16, 4.87, 2.13], [-5.99, 1.89, 2.76], [-9.48, 5.92, 3.01], [-8.34, 3.06, 3.5], [-8.38, 0.72, 4.49], [-8.34, 5.31, 5.12], [-5.93, 1.8, 5.26], [-5.91, 6.42, 5.83], [-5.96, 4.11, 6.84], [-9.55, 1.19, 7.43], [-8.28, 5.2, 7.6], [-7.1, 2.3, 8.15], [-7.17, -0.0, 9.15], [-7.14, 4.61, 9.77], [-9.54, 1.08, 9.97], [-9.47, 5.7, 10.51], [-9.34, 3.42, 11.45], [-8.21, 0.43, 11.9], [-6.99, 4.43, 12.39], [-5.78, 1.5, 12.6], [-7.13, 6.61, 13.76], [-5.9, 1.5, 14.88], [-8.26, 4.85, 15.07], [-8.12, 0.49, 15.5], [-8.29, 2.71, 16.43], [-9.46, 5.64, 17.02], [-5.96, 1.6, 17.3], [-7.1, 4.47, 17.8], [-7.06, 6.82, 18.77], [-7.1, 2.22, 19.41], [-9.5, 5.73, 19.54], [-9.54, 1.11, 20.13], [-9.46, 3.42, 21.14], [-5.88, 6.33, 21.7], [-7.15, 2.31, 21.9], [-8.33, 5.22, 22.45], [-8.25, 7.52, 23.45], [-8.28, 2.91, 24.08], [-5.95, 6.44, 24.21], [-5.97, 1.8, 24.78], [-5.9, 4.06, 25.83], [-7.12, 7.06, 26.38], [-8.32, 12.39, 2.13], [-7.15, 9.41, 2.76], [-10.64, 13.44, 3.01], [-9.5, 10.58, 3.5], [-9.54, 8.23, 4.49], [-9.49, 12.83, 5.12], [-7.09, 9.33, 5.26], [-7.07, 13.94, 5.83], [-7.12, 11.62, 6.84], [-10.71, 8.7, 7.41], [-9.44, 12.72, 7.61], [-8.25, 9.81, 8.16], [-8.33, 7.5, 9.16], [-8.29, 12.11, 9.78], [-10.61, 8.58, 9.92], [-10.6, 13.21, 10.44], [-10.6, 10.94, 11.52], [-9.45, 7.96, 12.13], [-8.12, 11.9, 12.46], [-6.95, 9.03, 12.61], [-8.22, 14.08, 13.75], [-7.16, 9.01, 14.87], [-9.44, 12.35, 15.04], [-9.48, 7.94, 15.26], [-9.43, 10.19, 16.39], [-10.6, 13.15, 17.04], [-7.13, 9.13, 17.27], [-8.27, 11.99, 17.77], [-8.2, 14.33, 18.77], [-8.26, 9.73, 19.39], [-10.66, 13.24, 19.55], [-10.68, 8.62, 20.11], [-10.62, 10.93, 21.12], [-7.03, 13.85, 21.69], [-8.31, 9.84, 21.89], [-9.48, 12.73, 22.44], [-9.4, 15.04, 23.45], [-9.44, 10.43, 24.07], [-7.11, 13.96, 24.21], [-7.13, 9.32, 24.79], [-7.06, 11.58, 25.83], [-8.28, 14.58, 26.38], [-2.41, 4.87, 2.13], [-1.23, 1.89, 2.76], [-4.72, 5.92, 3.01], [-3.58, 3.07, 3.5], [-3.63, 0.71, 4.49], [-3.58, 5.31, 5.12], [-1.18, 1.8, 5.26], [-1.15, 6.42, 5.84], [-1.22, 4.1, 6.84], [-4.8, 1.18, 7.42], [-3.52, 5.2, 7.62], [-2.34, 2.3, 8.16], [-2.41, -0.01, 9.17], [-2.39, 4.6, 9.8], [-4.7, 1.06, 9.93], [-4.7, 5.71, 10.51], [-4.75, 3.44, 11.56], [-3.53, 0.45, 12.11], [-2.23, 4.37, 12.46], [-1.04, 1.5, 12.62], [-2.35, 6.51, 13.76], [-1.25, 1.48, 14.88], [-3.55, 4.8, 15.08], [-3.56, 0.39, 15.27], [-3.52, 2.65, 16.42], [-4.71, 5.63, 17.05], [-1.22, 1.6, 17.28], [-2.38, 4.46, 17.8], [-2.31, 6.82, 18.77], [-2.34, 2.21, 19.4], [-4.75, 5.72, 19.55], [-4.77, 1.1, 20.12], [-4.7, 3.41, 21.13], [-1.12, 6.33, 21.7], [-2.39, 2.31, 21.89], [-3.57, 5.22, 22.45], [-3.49, 7.52, 23.45], [-3.52, 2.9, 24.08], [-1.19, 6.44, 24.21], [-1.21, 1.8, 24.78], [-1.15, 4.06, 25.83], [-2.36, 7.06, 26.38], [-3.56, 12.39, 2.13], [-2.39, 9.41, 2.76], [-5.88, 13.44, 3.01], [-4.74, 10.59, 3.5], [-4.78, 8.23, 4.49], [-4.74, 12.83, 5.12], [-2.33, 9.32, 5.27], [-2.31, 13.93, 5.83], [-2.37, 11.62, 6.85], [-5.95, 8.71, 7.41], [-4.68, 12.72, 7.61], [-3.5, 9.82, 8.17], [-3.57, 7.51, 9.18], [-3.55, 12.12, 9.79], [-5.87, 8.59, 9.93], [-5.84, 13.22, 10.5], [-5.92, 10.96, 11.55], [-4.7, 7.97, 12.1], [-3.4, 11.91, 12.47], [-2.2, 9.02, 12.61], [-3.49, 14.1, 13.76], [-2.41, 9.02, 14.89], [-4.66, 12.33, 15.06], [-4.73, 7.93, 15.26], [-4.68, 10.18, 16.39], [-5.85, 13.15, 17.03], [-2.38, 9.14, 17.28], [-3.5, 11.98, 17.78], [-3.45, 14.33, 18.76], [-3.5, 9.73, 19.4], [-5.9, 13.23, 19.54], [-5.93, 8.62, 20.12], [-5.86, 10.93, 21.12], [-2.27, 13.85, 21.69], [-3.55, 9.83, 21.89], [-4.73, 12.73, 22.44], [-4.65, 15.04, 23.45], [-4.68, 10.43, 24.07], [-2.35, 13.96, 24.21], [-2.37, 9.32, 24.78], [-2.3, 11.58, 25.83], [-3.52, 14.58, 26.38], [2.35, 4.87, 2.13], [3.52, 1.89, 2.76], [0.04, 5.92, 3.01], [1.18, 3.06, 3.5], [1.13, 0.71, 4.49], [1.18, 5.31, 5.11], [3.58, 1.8, 5.26], [3.6, 6.42, 5.83], [3.54, 4.11, 6.83], [-0.04, 1.18, 7.41], [1.21, 5.2, 7.59], [2.42, 2.28, 8.14], [2.33, -0.02, 9.16], [2.37, 4.59, 9.7], [0.04, 1.06, 9.92], [0.06, 5.7, 10.53], [-0.02, 3.41, 11.54], [1.21, 0.46, 12.11], [2.53, 4.27, 12.09], [3.73, 1.53, 12.61], [3.46, 7.92, 13.76], [3.51, 1.52, 14.87], [2.51, 5.72, 13.82], [1.19, 0.39, 15.23], [1.25, 2.6, 16.42], [-0.05, 5.65, 17.1], [3.55, 1.61, 17.28], [2.4, 4.45, 17.78], [2.45, 6.8, 18.76], [2.41, 2.21, 19.4], [0.01, 5.71, 19.56], [-0.01, 1.1, 20.11], [0.05, 3.4, 21.12], [3.64, 6.32, 21.7], [2.37, 2.31, 21.89], [1.19, 5.21, 22.45], [1.27, 7.52, 23.45], [1.24, 2.9, 24.08], [3.57, 6.44, 24.21], [3.55, 1.8, 24.78], [3.61, 4.06, 25.83], [2.39, 7.06, 26.38], [1.19, 12.39, 2.13], [2.37, 9.41, 2.76], [-1.12, 13.44, 3.01], [0.02, 10.58, 3.51], [-0.02, 8.23, 4.5], [0.02, 12.82, 5.12], [2.43, 9.32, 5.27], [2.45, 13.93, 5.83], [2.38, 11.62, 6.84], [-1.2, 8.71, 7.44], [0.07, 12.71, 7.61], [1.26, 9.81, 8.22], [1.2, 7.49, 9.22], [1.22, 12.08, 9.78], [-1.1, 8.59, 9.97], [-1.1, 13.22, 10.49], [-1.21, 10.96, 11.55], [0.08, 7.95, 12.23], [1.17, 12.04, 12.31], [2.45, 10.2, 13.21], [1.26, 14.2, 13.75], [1.65, 8.96, 15.2], [0.1, 12.41, 15.06], [-0.17, 7.54, 14.94], [-0.01, 10.31, 16.42], [-1.09, 13.17, 17.03], [2.5, 9.1, 17.36], [1.27, 11.98, 17.78], [1.3, 14.34, 18.76], [1.25, 9.74, 19.38], [-1.14, 13.24, 19.54], [-1.16, 8.62, 20.1], [-1.1, 10.93, 21.12], [2.48, 13.85, 21.7], [1.21, 9.84, 21.89], [0.03, 12.74, 22.44], [0.11, 15.04, 23.45], [0.08, 10.42, 24.07], [2.41, 13.96, 24.21], [2.39, 9.32, 24.78], [2.45, 11.58, 25.84], [1.23, 14.58, 26.38], [1.09, 4.72, 15.27]], "top_of_the_easiest_route_A": [[-9.54, 3.61, 1.32], [-8.43, 0.76, 1.96], [-5.92, 1.86, 27.32], [-7.12, 4.92, 28.02], [-10.69, 11.13, 1.32], [-9.58, 8.28, 1.96], [-7.08, 9.39, 27.32], [-8.28, 12.44, 28.02], [-4.78, 3.61, 1.32], [-3.67, 0.76, 1.96], [-1.16, 1.86, 27.32], [-2.36, 4.92, 28.02], [-5.94, 11.13, 1.32], [-4.83, 8.28, 1.96], [-2.32, 9.39, 27.32], [-3.52, 12.44, 28.02], [-0.02, 3.61, 1.32], [1.09, 0.76, 1.96], [3.6, 1.86, 27.32], [2.4, 4.92, 28.02], [-1.18, 11.13, 1.32], [-0.07, 8.28, 1.96], [2.44, 9.39, 27.32], [1.24, 12.44, 28.02], [-9.43, 6.03, 0.62], [-7.18, 2.71, 0.8], [-7.1, 7.12, 0.99], [-8.42, 3.11, 26.73], [-9.63, 5.99, 26.88], [-8.33, 0.91, 28.02], [-10.58, 13.55, 0.62], [-8.34, 10.24, 0.8], [-8.26, 14.64, 0.99], [-9.58, 10.63, 26.73], [-10.79, 13.51, 26.88], [-9.48, 8.43, 28.02], [-4.67, 6.03, 0.62], [-2.43, 2.71, 0.8], [-2.35, 7.12, 0.99], [-3.66, 3.11, 26.73], [-4.87, 5.99, 26.88], [-3.57, 0.91, 28.02], [-5.83, 13.55, 0.62], [-3.58, 10.24, 0.8], [-3.5, 14.64, 0.99], [-4.82, 10.63, 26.73], [-6.03, 13.51, 26.88], [-4.73, 8.43, 28.02], [0.09, 6.03, 0.62], [2.33, 2.71, 0.8], [2.41, 7.12, 0.99], [1.09, 3.11, 26.73], [-0.12, 5.99, 26.88], [1.19, 0.91, 28.02], [-1.07, 13.55, 0.62], [1.17, 10.24, 0.8], [1.25, 14.64, 0.99], [-0.06, 10.63, 26.73], [-1.27, 13.51, 26.88], [0.03, 8.43, 28.02], [-7.14, 7.05, 3.67], [-5.99, 4.16, 4.31], [-8.34, 2.95, 6.06], [-7.18, 0.06, 6.65], [-5.95, 6.38, 8.38], [-9.53, 3.46, 8.97], [-7.16, 2.26, 10.82], [-7.13, 6.89, 11.28], [-9.55, 5.66, 13.05], [-8.33, 2.73, 13.74], [-5.85, 3.82, 15.69], [-6.98, 6.76, 16.22], [-8.27, 0.44, 17.97], [-9.44, 3.35, 18.56], [-7.08, 4.56, 20.32], [-8.26, 7.46, 20.9], [-9.48, 1.15, 22.66], [-5.91, 4.06, 23.26], [-8.27, 5.25, 24.98], [-8.31, 0.7, 25.59], [-8.29, 14.58, 3.67], [-7.14, 11.69, 4.3], [-9.5, 10.48, 6.05], [-8.33, 7.58, 6.62], [-7.11, 13.89, 8.38], [-10.69, 10.99, 9.01], [-8.32, 9.78, 10.7], [-8.24, 14.28, 11.32], [-10.66, 13.28, 13.09], [-9.48, 10.14, 13.77], [-7.05, 11.44, 15.57], [-8.16, 14.24, 16.29], [-9.45, 7.97, 17.92], [-10.59, 10.86, 18.58], [-8.24, 12.07, 20.33], [-9.42, 14.98, 20.91], [-10.64, 8.66, 22.66], [-7.07, 11.58, 23.26], [-9.43, 12.77, 24.98], [-9.47, 8.22, 25.59], [-2.38, 7.05, 3.67], [-1.23, 4.16, 4.31], [-3.59, 2.95, 6.05], [-2.41, 0.06, 6.63], [-1.19, 6.37, 8.38], [-4.76, 3.45, 8.97], [-2.37, 2.25, 10.71], [-2.37, 6.83, 11.31], [-4.85, 5.62, 13.05], [-3.48, 2.63, 13.81], [-1.13, 3.88, 15.62], [-2.24, 6.76, 16.23], [-3.53, 0.45, 17.93], [-4.69, 3.35, 18.58], [-2.33, 4.56, 20.32], [-3.5, 7.46, 20.9], [-4.73, 1.15, 22.66], [-1.15, 4.06, 23.26], [-3.51, 5.25, 24.98], [-3.56, 0.7, 25.59], [-3.54, 14.58, 3.67], [-2.39, 11.68, 4.3], [-4.74, 10.48, 6.04], [-3.57, 7.58, 6.63], [-2.35, 13.89, 8.38], [-5.92, 10.98, 8.98], [-3.57, 9.78, 10.69], [-3.52, 14.34, 11.32], [-5.85, 13.16, 12.99], [-4.72, 10.12, 13.75], [-2.28, 11.43, 15.61], [-3.38, 14.27, 16.23], [-4.7, 7.99, 17.94], [-5.83, 10.87, 18.58], [-3.48, 12.08, 20.32], [-4.66, 14.98, 20.9], [-5.88, 8.67, 22.66], [-2.31, 11.58, 23.26], [-4.67, 12.77, 24.98], [-4.71, 8.22, 25.59], [2.38, 7.05, 3.67], [3.53, 4.16, 4.31], [1.17, 2.96, 6.05], [2.34, 0.06, 6.63], [3.56, 6.38, 8.4], [-0.01, 3.46, 9.0], [2.36, 2.28, 10.71], [2.32, 6.84, 11.34], [-0.04, 5.65, 13.06], [1.2, 2.61, 13.76], [3.6, 3.92, 15.6], [2.56, 6.69, 16.27], [1.23, 0.46, 17.94], [0.07, 3.35, 18.58], [2.43, 4.56, 20.33], [1.26, 7.46, 20.9], [0.03, 1.14, 22.66], [3.6, 4.06, 23.26], [1.25, 5.25, 24.98], [1.2, 0.7, 25.59], [1.22, 14.58, 3.67], [2.37, 11.68, 4.3], [0.01, 10.47, 6.05], [1.18, 7.58, 6.64], [2.4, 13.89, 8.38], [-1.16, 10.98, 8.99], [1.2, 9.78, 10.75], [1.23, 14.36, 11.32], [-1.16, 13.17, 13.04], [-0.04, 10.17, 13.77], [2.46, 11.34, 15.52], [1.37, 14.28, 16.22], [0.07, 7.97, 17.89], [-1.08, 10.87, 18.58], [1.27, 12.08, 20.3], [0.1, 14.98, 20.9], [-1.12, 8.67, 22.65], [2.45, 11.58, 23.26], [0.09, 12.77, 24.98], [0.05, 8.22, 25.59], [-7.17, 4.87, 2.13], [-5.99, 1.9, 2.77], [-9.49, 5.92, 3.01], [-8.35, 3.07, 3.51], [-8.39, 0.72, 4.5], [-8.35, 5.32, 5.12], [-5.94, 1.81, 5.28], [-5.92, 6.43, 5.83], [-5.99, 4.12, 6.85], [-9.58, 1.2, 7.42], [-8.32, 5.22, 7.6], [-7.12, 2.31, 8.22], [-7.2, 0.02, 9.22], [-7.14, 4.58, 9.73], [-9.51, 1.09, 9.92], [-9.5, 5.76, 10.5], [-9.56, 3.5, 11.48], [-6.72, 0.84, 12.94], [-7.33, 4.62, 12.18], [-5.9, 3.17, 13.24], [-7.21, 6.72, 13.74], [-5.58, 1.38, 14.9], [-8.21, 4.85, 15.08], [-8.27, 0.32, 15.35], [-8.25, 2.61, 16.36], [-9.45, 5.6, 17.0], [-5.98, 1.6, 17.26], [-7.1, 4.45, 17.79], [-7.04, 6.79, 18.76], [-7.07, 2.19, 19.4], [-9.48, 5.7, 19.52], [-9.5, 1.09, 20.12], [-9.44, 3.4, 21.11], [-5.86, 6.32, 21.69], [-7.13, 2.3, 21.89], [-8.31, 5.2, 22.44], [-8.24, 7.51, 23.45], [-8.27, 2.9, 24.07], [-5.94, 6.43, 24.21], [-5.96, 1.8, 24.78], [-5.9, 4.06, 25.83], [-7.12, 7.06, 26.37], [-8.32, 12.39, 2.13], [-7.15, 9.42, 2.76], [-10.64, 13.45, 3.02], [-9.51, 10.6, 3.51], [-9.55, 8.24, 4.49], [-9.51, 12.85, 5.13], [-7.11, 9.34, 5.26], [-7.08, 13.95, 5.84], [-7.15, 11.64, 6.84], [-10.73, 8.73, 7.42], [-9.47, 12.74, 7.62], [-8.28, 9.84, 8.17], [-8.36, 7.54, 9.15], [-8.33, 12.13, 9.78], [-10.66, 8.62, 9.94], [-10.64, 13.27, 10.55], [-10.69, 11.01, 11.59], [-9.48, 8.0, 12.13], [-8.14, 11.86, 12.41], [-6.96, 9.08, 12.62], [-8.09, 13.83, 13.83], [-7.15, 9.02, 14.89], [-9.45, 12.31, 15.11], [-9.49, 7.91, 15.23], [-9.41, 10.16, 16.41], [-10.58, 13.12, 17.07], [-7.1, 9.11, 17.28], [-8.24, 11.96, 17.78], [-8.19, 14.3, 18.79], [-8.24, 9.71, 19.4], [-10.64, 13.21, 19.56], [-10.66, 8.6, 20.11], [-10.6, 10.91, 21.13], [-7.01, 13.84, 21.7], [-8.29, 9.81, 21.89], [-9.47, 12.72, 22.45], [-9.39, 15.03, 23.45], [-9.43, 10.42, 24.07], [-7.1, 13.95, 24.21], [-7.12, 9.32, 24.78], [-7.06, 11.58, 25.83], [-8.28, 14.58, 26.38], [-2.41, 4.87, 2.13], [-1.24, 1.9, 2.76], [-4.73, 5.92, 3.02], [-3.59, 3.07, 3.51], [-3.64, 0.72, 4.5], [-3.59, 5.32, 5.12], [-1.19, 1.82, 5.27], [-1.16, 6.43, 5.84], [-1.22, 4.12, 6.85], [-4.82, 1.2, 7.44], [-3.54, 5.22, 7.61], [-2.36, 2.31, 8.17], [-2.44, 0.02, 9.18], [-2.4, 4.62, 9.79], [-4.75, 1.08, 9.98], [-4.74, 5.73, 10.51], [-4.53, 3.46, 11.44], [-3.59, 0.48, 12.12], [-2.26, 4.43, 12.42], [-1.03, 1.52, 12.62], [-2.47, 6.61, 13.74], [-1.18, 1.48, 14.89], [-3.49, 4.84, 15.08], [-3.44, 0.29, 15.2], [-3.45, 2.64, 16.44], [-4.68, 5.63, 17.03], [-1.18, 1.58, 17.29], [-2.31, 4.45, 17.79], [-2.28, 6.8, 18.76], [-2.32, 2.19, 19.4], [-4.72, 5.7, 19.54], [-4.75, 1.09, 20.11], [-4.69, 3.4, 21.12], [-1.09, 6.31, 21.7], [-2.38, 2.3, 21.89], [-3.55, 5.2, 22.45], [-3.48, 7.51, 23.45], [-3.51, 2.9, 24.07], [-1.18, 6.43, 24.21], [-1.2, 1.8, 24.78], [-1.14, 4.06, 25.83], [-2.36, 7.06, 26.37], [-3.57, 12.39, 2.13], [-2.39, 9.42, 2.76], [-5.88, 13.45, 3.01], [-4.75, 10.6, 3.51], [-4.79, 8.24, 4.49], [-4.75, 12.85, 5.12], [-2.35, 9.34, 5.27], [-2.33, 13.95, 5.84], [-2.38, 11.64, 6.85], [-5.98, 8.73, 7.41], [-4.7, 12.74, 7.61], [-3.52, 9.84, 8.16], [-3.6, 7.53, 9.17], [-3.56, 12.14, 9.79], [-5.88, 8.62, 9.91], [-5.85, 13.24, 10.48], [-5.9, 10.98, 11.54], [-4.73, 7.98, 12.1], [-3.41, 11.93, 12.44], [-2.26, 9.06, 12.62], [-3.49, 14.13, 13.75], [-2.4, 9.02, 14.9], [-4.64, 12.33, 15.05], [-4.72, 7.91, 15.25], [-4.66, 10.17, 16.39], [-5.82, 13.12, 17.04], [-2.36, 9.12, 17.29], [-3.48, 11.96, 17.78], [-3.43, 14.32, 18.76], [-3.48, 9.71, 19.4], [-5.88, 13.21, 19.54], [-5.91, 8.6, 20.11], [-5.84, 10.92, 21.12], [-2.25, 13.84, 21.69], [-3.53, 9.82, 21.89], [-4.71, 12.72, 22.44], [-4.64, 15.03, 23.45], [-4.66, 10.42, 24.07], [-2.34, 13.95, 24.21], [-2.36, 9.32, 24.78], [-2.3, 11.58, 25.83], [-3.52, 14.58, 26.37], [2.35, 4.87, 2.13], [3.52, 1.9, 2.76], [0.03, 5.92, 3.02], [1.17, 3.07, 3.51], [1.12, 0.72, 4.5], [1.17, 5.32, 5.13], [3.57, 1.82, 5.27], [3.59, 6.43, 5.85], [3.53, 4.12, 6.86], [-0.06, 1.2, 7.42], [1.22, 5.22, 7.63], [2.39, 2.32, 8.18], [2.32, 0.01, 9.18], [2.34, 4.63, 9.82], [0.03, 1.09, 9.94], [0.03, 5.72, 10.52], [-0.02, 3.45, 11.58], [1.2, 0.47, 12.1], [2.51, 4.44, 12.49], [3.71, 1.56, 12.62], [4.22, 8.18, 12.21], [3.52, 1.5, 14.89], [2.35, 6.64, 13.81], [1.21, 0.39, 15.26], [1.26, 2.65, 16.4], [0.09, 5.6, 17.03], [3.57, 1.59, 17.29], [2.43, 4.43, 17.8], [2.49, 6.77, 18.79], [2.44, 2.19, 19.4], [0.03, 5.71, 19.54], [0.01, 1.08, 20.11], [0.07, 3.4, 21.12], [3.66, 6.31, 21.71], [2.38, 2.29, 21.9], [1.2, 5.2, 22.45], [1.28, 7.51, 23.45], [1.25, 2.9, 24.07], [3.58, 6.43, 24.21], [3.56, 1.8, 24.78], [3.62, 4.06, 25.83], [2.4, 7.06, 26.38], [1.19, 12.39, 2.13], [2.36, 9.41, 2.76], [-1.13, 13.45, 3.02], [0.01, 10.59, 3.51], [-0.03, 8.24, 4.5], [0.01, 12.84, 5.12], [2.41, 9.34, 5.27], [2.43, 13.95, 5.84], [2.36, 11.64, 6.84], [-1.22, 8.72, 7.42], [0.05, 12.74, 7.62], [1.24, 9.84, 8.19], [1.15, 7.54, 9.18], [1.18, 12.13, 9.8], [-1.15, 8.62, 9.94], [-1.12, 13.24, 10.51], [-1.2, 10.97, 11.55], [-0.0, 7.99, 12.15], [1.28, 11.97, 12.47], [2.4, 9.61, 12.98], [1.22, 14.19, 13.76], [1.82, 8.86, 15.13], [0.12, 12.37, 15.05], [-0.21, 7.68, 14.93], [0.06, 10.24, 16.41], [-1.06, 13.14, 17.03], [2.5, 9.05, 17.34], [1.3, 11.95, 17.74], [1.32, 14.31, 18.76], [1.28, 9.71, 19.38], [-1.12, 13.22, 19.53], [-1.14, 8.6, 20.1], [-1.08, 10.92, 21.12], [2.5, 13.83, 21.69], [1.23, 9.82, 21.88], [0.05, 12.72, 22.44], [0.12, 15.03, 23.45], [0.09, 10.42, 24.07], [2.42, 13.95, 24.21], [2.4, 9.32, 24.78], [2.46, 11.58, 25.83], [1.24, 14.58, 26.37], [1.24, 4.82, 15.05]]}, "notes_on_the_results": {"doubts": ["This cell has three times the area of our usual one for this boundary, in which a defect can join its own image, so other movers' values in that one aren't strictly comparable."]}, "run_times": ["search for forms and paths on the learned potential PET-MAD (433 atoms): 15,636 s on 60 vCPUs (Intel Xeon).", "r²SCAN relaxations of forms, paths and saddles in the DFT code, 51 runs (433 atoms): 337 to 4,652 s each on 16 vCPUs (AMD EPYC, AMD EPYC 9755, Intel Xeon, Intel Xeon 6975P-C, Intel Xeon Platinum 8124M, Intel Xeon Platinum 8488C).", "search for forms and paths on the learned potential PET-MAD, 11 runs (433 atoms): 18 to 2,142 s each on 32 vCPUs (AMD EPYC, Intel Xeon).", "r²SCAN single point, with a search for lower electronic states, in the DFT code, 15 runs (432 to 433 atoms): 89 to 105 s each on one H100.", "PBEsol stresses of the perfect crystal, for its lattice, in the DFT code (6 atoms): 76 s on 16 vCPUs (AMD EPYC).", "PBEsol single point, with a search for lower electronic states, in the DFT code, 4 runs (432 to 433 atoms): 42 to 47 s each on one H100.", "RPBE stresses of the perfect crystal, for its lattice, in the DFT code (6 atoms): 59 s on 16 vCPUs (AMD EPYC).", "RPBE single point, with a search for lower electronic states, in the DFT code, 4 runs (432 to 433 atoms): 48 to 49 s each on one H100.", "search for forms and paths on the learned potential PET-MAD, 3 runs (97 atoms): 4 to 1,745 s each on 8 vCPUs (AMD EPYC, Intel Xeon).", "r²SCAN relaxations of forms, paths and saddles in the DFT code, 4 runs (97 atoms): 251 to 1,533 s each on 8 vCPUs (AMD EPYC).", "r²SCAN single point, with a search for lower electronic states, in the DFT code, 5 runs (96 to 97 atoms): 278 to 361 s each on 8 vCPUs (AMD EPYC, Intel Xeon).", "PBEsol single point, with a search for lower electronic states, in the DFT code, 3 runs (96 to 97 atoms): 115 to 163 s each on 8 vCPUs (AMD EPYC).", "RPBE single point, with a search for lower electronic states, in the DFT code, 3 runs (96 to 97 atoms): 99 to 138 s each on 8 vCPUs (AMD EPYC)."]}